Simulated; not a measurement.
{"series": "Ag clusters on bare cubic TaN(100), distorted", "what_changes": "the number of atoms", "about": "These values are gathered from the members' own records, and the series may have further members that aren't given here. A pair of members is compared in the methods that have both. The methods disagree on it if two put it in opposite orders, each by more than any stated margin, and it's otherwise too close to tell if one is within that margin. Signs are counted likewise. A percentage is null where the mean size is within the margin. Agreement between methods doesn't show that they're right.", "quantities": [{"quantity": "heaped less flat, for the whole cluster (positive if flat is lower), in eV", "methods_and_checks": ["Slab DFT in our DFT code, on the lowest flat and heaped clusters that a search with learned potentials and DFT found. Each semilocal method relaxed those, and any hybrid's or VASP's values are single points. A positive binding is a gain. One that breaks or much stretches a bond of the slab counts as reacted, and is used only where no other was found, or where most clusters react. A cluster is heaped if an atom sits on top of others, or stands over 1.2 Å above one and clearly further from the slab, so an upright one counts. Any other is called flat, and can be tilted, puckered or even three-dimensional. Either may be a saddle. This method missed our own marks against measurements. In r²SCAN+rVV10, dimers' binding on metals had a median error of 47% (0.09 eV; always guessing the measured median gives 34%), too strong in 6 of 14, with the right sign in 10 of 11 changes over 0.1 eV. Lone atoms' binding, nearly all on metals, had a median error of 26% (0.53 eV; always guessing the measured median gives 15%), too strong in 21 of 26, with the right sign in 48 of 62 changes over 0.1 eV. Whether the flat cluster of six is the lower gave the observed wetting in 50 of 59 pairs, and wrongly said 'wets' in 9 and 'does not wet' in 0, while guessing that metals alone are wetted gets 50. No nitride, silica or passivated face was among these. The search can miss a form's lowest cluster, and the slab, its mesh or a sheet's cell can be too small. A search of twice the effort from another seed, on 25 random pairs whose surface mostly stays intact, ended over 0.1 eV lower for 8 of 129 structures and as much higher for 1 (by at most 1.2 eV, or 11% of that one's binding against free atoms). It found 6 forms that the first hadn't, and missed 3. With a denser mesh (and a metal one layer thicker) or a wider sheet, the binding per atom of 12 clusters of four against free atoms moved by at most 0.09 eV (2%). Heaped less flat moved by at most 0.11 eV (10% of its mean size), but for one case whose new search missed the lowest heap, by 2.0 eV."], "members": [{"member": "2 atoms", "note": "Its own record lists doubts.", "PBEsol": 0.88, "RPBE": 0.64}, {"member": "3 atoms", "note": "Its own record lists doubts.", "PBEsol": 0.66, "RPBE": 0.34}, {"member": "4 atoms", "note": "Its own record lists doubts.", "PBEsol": 0.58, "r²SCAN+rVV10": 0.67, "RPBE": 0.26}, {"member": "5 atoms", "note": "Its own record lists doubts.", "PBEsol": 0.33, "r²SCAN+rVV10": 0.45, "RPBE": 0.2}, {"member": "6 atoms", "note": "Its own record lists doubts.", "PBEsol": 0.43, "r²SCAN+rVV10": 0.53, "RPBE": 0.27}], "agreement": {"margin": 0.05, "all methods": {"on_each_member's_sign": {"agree": 5, "disagree": 0}, "on_each_pair's_order": {"agree": 9, "disagree": 0, "too_close_to_tell": 1}}, "RPBE against PBEsol": {"on_each_member's_sign": {"agree": 5, "disagree": 0}, "on_each_pair's_order": {"agree": 9, "disagree": 0, "too_close_to_tell": 1}, "mean_difference": -0.234, "mean_absolute_difference_as_percent_of_the_mean_size": 40.6, "mean_absolute_difference_in_changes_between_members_as_percent_of_their_mean_size": 40.6}, "r²SCAN+rVV10 against PBEsol": {"on_each_member's_sign": {"agree": 3, "disagree": 0}, "on_each_pair's_order": {"agree": 3, "disagree": 0}, "mean_difference": 0.103, "mean_absolute_difference_as_percent_of_the_mean_size": 23.1, "mean_absolute_difference_in_changes_between_members_as_percent_of_their_mean_size": 12.0}}}, {"quantity": "binding of the last atom, against a lone adatom, in eV", "methods_and_checks": ["Slab DFT in our DFT code, on the lowest flat and heaped clusters that a search with learned potentials and DFT found. Each semilocal method relaxed those, and any hybrid's or VASP's values are single points. A positive binding is a gain. One that breaks or much stretches a bond of the slab counts as reacted, and is used only where no other was found, or where most clusters react. A cluster is heaped if an atom sits on top of others, or stands over 1.2 Å above one and clearly further from the slab, so an upright one counts. Any other is called flat, and can be tilted, puckered or even three-dimensional. Either may be a saddle. This method missed our own marks against measurements. In r²SCAN+rVV10, dimers' binding on metals had a median error of 47% (0.09 eV; always guessing the measured median gives 34%), too strong in 6 of 14, with the right sign in 10 of 11 changes over 0.1 eV. Lone atoms' binding, nearly all on metals, had a median error of 26% (0.53 eV; always guessing the measured median gives 15%), too strong in 21 of 26, with the right sign in 48 of 62 changes over 0.1 eV. Whether the flat cluster of six is the lower gave the observed wetting in 50 of 59 pairs, and wrongly said 'wets' in 9 and 'does not wet' in 0, while guessing that metals alone are wetted gets 50. No nitride, silica or passivated face was among these. The search can miss a form's lowest cluster, and the slab, its mesh or a sheet's cell can be too small. A search of twice the effort from another seed, on 25 random pairs whose surface mostly stays intact, ended over 0.1 eV lower for 8 of 129 structures and as much higher for 1 (by at most 1.2 eV, or 11% of that one's binding against free atoms). It found 6 forms that the first hadn't, and missed 3. With a denser mesh (and a metal one layer thicker) or a wider sheet, the binding per atom of 12 clusters of four against free atoms moved by at most 0.09 eV (2%). Heaped less flat moved by at most 0.11 eV (10% of its mean size), but for one case whose new search missed the lowest heap, by 2.0 eV."], "members": [{"member": "2 atoms", "note": "Its own record lists doubts.", "PBEsol": 0.4, "r²SCAN+rVV10": 0.35, "RPBE": 0.2}, {"member": "3 atoms", "note": "Its own record lists doubts.", "PBEsol": 0.55, "r²SCAN+rVV10": 0.47, "RPBE": 0.27}, {"member": "4 atoms", "note": "Its own record lists doubts.", "PBEsol": 0.77, "r²SCAN+rVV10": 0.76, "RPBE": 0.32}, {"member": "5 atoms", "note": "Its own record lists doubts.", "PBEsol": 0.6, "r²SCAN+rVV10": 0.62, "RPBE": 0.38}, {"member": "6 atoms", "note": "Its own record lists doubts.", "PBEsol": 0.93, "r²SCAN+rVV10": 0.88, "RPBE": 0.51}], "agreement": {"margin": 0.05, "all methods": {"on_each_member's_sign": {"agree": 5, "disagree": 0}, "on_each_pair's_order": {"agree": 7, "disagree": 1, "too_close_to_tell": 2}}, "r²SCAN+rVV10 against PBEsol": {"on_each_member's_sign": {"agree": 5, "disagree": 0}, "on_each_pair's_order": {"agree": 9, "disagree": 0, "too_close_to_tell": 1}, "mean_difference": -0.034, "mean_absolute_difference_as_percent_of_the_mean_size": 6.5, "mean_absolute_difference_in_changes_between_members_as_percent_of_their_mean_size": 18.8}, "RPBE against PBEsol": {"on_each_member's_sign": {"agree": 5, "disagree": 0}, "on_each_pair's_order": {"agree": 7, "disagree": 1, "too_close_to_tell": 2}, "mean_difference": -0.314, "mean_absolute_difference_as_percent_of_the_mean_size": 48.3, "mean_absolute_difference_in_changes_between_members_as_percent_of_their_mean_size": 54.7}}}, {"quantity": "energy per atom over the bulk metal, in eV", "methods_and_checks": ["Slab DFT in our DFT code, on the lowest flat and heaped clusters that a search with learned potentials and DFT found. Each semilocal method relaxed those, and any hybrid's or VASP's values are single points. A positive binding is a gain. One that breaks or much stretches a bond of the slab counts as reacted, and is used only where no other was found, or where most clusters react. A cluster is heaped if an atom sits on top of others, or stands over 1.2 Å above one and clearly further from the slab, so an upright one counts. Any other is called flat, and can be tilted, puckered or even three-dimensional. Either may be a saddle. This method missed our own marks against measurements. In r²SCAN+rVV10, dimers' binding on metals had a median error of 47% (0.09 eV; always guessing the measured median gives 34%), too strong in 6 of 14, with the right sign in 10 of 11 changes over 0.1 eV. Lone atoms' binding, nearly all on metals, had a median error of 26% (0.53 eV; always guessing the measured median gives 15%), too strong in 21 of 26, with the right sign in 48 of 62 changes over 0.1 eV. Whether the flat cluster of six is the lower gave the observed wetting in 50 of 59 pairs, and wrongly said 'wets' in 9 and 'does not wet' in 0, while guessing that metals alone are wetted gets 50. No nitride, silica or passivated face was among these. The search can miss a form's lowest cluster, and the slab, its mesh or a sheet's cell can be too small. A search of twice the effort from another seed, on 25 random pairs whose surface mostly stays intact, ended over 0.1 eV lower for 8 of 129 structures and as much higher for 1 (by at most 1.2 eV, or 11% of that one's binding against free atoms). It found 6 forms that the first hadn't, and missed 3. With a denser mesh (and a metal one layer thicker) or a wider sheet, the binding per atom of 12 clusters of four against free atoms moved by at most 0.09 eV (2%). Heaped less flat moved by at most 0.11 eV (10% of its mean size), but for one case whose new search missed the lowest heap, by 2.0 eV."], "members": [{"member": "2 atoms", "note": "Its own record lists doubts.", "PBEsol": 0.96, "r²SCAN+rVV10": 0.98, "RPBE": 0.6}, {"member": "3 atoms", "note": "Its own record lists doubts.", "PBEsol": 0.84, "r²SCAN+rVV10": 0.88, "RPBE": 0.54}, {"member": "4 atoms", "note": "Its own record lists doubts.", "PBEsol": 0.73, "r²SCAN+rVV10": 0.76, "RPBE": 0.5}, {"member": "5 atoms", "note": "Its own record lists doubts.", "PBEsol": 0.69, "r²SCAN+rVV10": 0.71, "RPBE": 0.47}, {"member": "6 atoms", "note": "Its own record lists doubts.", "PBEsol": 0.61, "r²SCAN+rVV10": 0.64, "RPBE": 0.42}], "agreement": {"margin": 0.04, "all methods": {"on_each_member's_sign": {"agree": 5, "disagree": 0}, "on_each_pair's_order": {"agree": 8, "disagree": 0, "too_close_to_tell": 2}}, "r²SCAN+rVV10 against PBEsol": {"on_each_member's_sign": {"agree": 5, "disagree": 0}, "on_each_pair's_order": {"agree": 9, "disagree": 0, "too_close_to_tell": 1}, "mean_difference": 0.028, "mean_absolute_difference_as_percent_of_the_mean_size": 3.7, "mean_absolute_difference_in_changes_between_members_as_percent_of_their_mean_size": 5.9}, "RPBE against PBEsol": {"on_each_member's_sign": {"agree": 5, "disagree": 0}, "on_each_pair's_order": {"agree": 8, "disagree": 0, "too_close_to_tell": 2}, "mean_difference": -0.26, "mean_absolute_difference_as_percent_of_the_mean_size": 33.9, "mean_absolute_difference_in_changes_between_members_as_percent_of_their_mean_size": 49.4}}}]}